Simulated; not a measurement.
{"formula": "Gd2ZnO4", "space_group": "C2/m", "property": "Bader charges", "method": {"name": "r²SCAN, with Bader's analysis of the density", "program": "our DFT code", "known_error": "In our tests on over 100 crystals, our DFT code's and VASP's mean charges of an element differed by 0.01 e in the median, and by about 0.3 e at most, in perchlorates, where our DFT code's match a calculation with all the electrons."}, "notes": ["Sites are numbered by element in the order of the structure's list, and are given only where an element's atoms differ by 0.05 e or more.", "A Bader charge is not an oxidation state: in a salt it's usually smaller, and in an alloy it also counts how the atoms share the space.", "Our own script averages the atoms' charges, and gives any maximum of the density on a bond between two like atoms of a non-metal or metalloid to those atoms.", "The remaining notes are on the crystal's structure and ground state.", "The gap in r²SCAN is typically 20 to 30% too narrow, by our tests.", "r²SCAN can choose the wrong magnetic order, or give one to a crystal that really has none."], "caution": "The crystal's structure or ground state is in some doubt; see the notes after the results.", "values": {"mean_charges_e": {"Gd": 2.13, "Zn": 1.21, "O": -1.37}, "charges_of_unlike_sites_e": {"O1": -1.37, "O2": -1.41, "O3": -1.35, "O4": -1.34}, "mean_basin_volumes_Å3": {"Gd": 14.5, "Zn": 13.6, "O": 14.8}}, "structure": {"cell": {"a": 13.507, "b": 3.605, "c": 9.823, "beta": 120.53}, "sites": [["Gd", "4i", 0.1136, 0, 0.4515], ["Gd", "4i", 0.3444, 0, 0.1867], ["Zn", "4i", 0.3458, 0, 0.7865], ["O", "4i", 0.0796, 0, 0.6546], ["O", "4i", 0.2551, 0, 0.3655], ["O", "4i", 0.2966, 0, 0.9298], ["O", "4i", 0.4525, 0, 0.7212]], "relaxed_in": "r²SCAN", "starting_structure": "a guess, made by putting other elements into another crystal's structure, and relaxing or resizing it with learned potentials"}, "ground_state": {"method": "r²SCAN", "program": "our DFT code", "energy_above_hull_meV_per_atom": 53, "magnetic_order": "antiferromagnetic", "kind_of_order_is_decided_in_this_method": false}, "notes_on_the_results": {"notes": ["The remaining notes are on the crystal's structure and ground state.", "The magnetic order is undecided, since the lowest states are too close to rank with confidence."]}, "run_times": {"this_property": ["Our DFT code, r²SCAN single point with Bader charges (28 atoms, 100 k-points, spin-polarised): 85 s on 16 vCPUs (AMD EPYC)."]}}